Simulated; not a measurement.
{"series": "Local modes of Zr_Hf–H_i(-1) across hosts", "what_changes": "the host", "about": "These values are gathered from the members' own records, and the series may have further members that aren't given here. A pair of members is compared in the methods that have both. The methods disagree on it if two put it in opposite orders, each by more than any stated margin, and it's otherwise too close to tell if one is within that margin. Signs are counted likewise. A percentage is null where the mean size is within the margin. Agreement between methods doesn't show that they're right.", "quantities": [{"quantity": "the harmonic wavenumber of the highest local vibrational mode of the defect's light atoms and their neighbours, in cm⁻¹", "methods_and_checks": ["Plane-wave PAW DFT in VASP, by finite displacements, in cells of 64 to 224 sites. Each method relaxes the defect itself, on one fixed lattice. A mode counts as local only outside the host's phonon bands, so a defect with none may still vibrate faster than one whose mode lies in a gap between them. Another method's value is for the mode that is highest in r²SCAN, though it may not be that method's own highest. It's r²SCAN's value times their ratio, which may be from a smaller cell or fewer k-points. A small v is a vacancy. For modes of H, r²SCAN passed a check against 43 measured lines, mostly stretches, in Si, Ge, III–V and II–VI compounds and oxides. Taking the anharmonic fundamental where one is given, it was 3.3% off on average and 12% at worst, and its changes between defects in one host were 15% off, with the right sign in all 61 that were over 3%. Ten of those stretches have only a harmonic value, which was 5% too high on average. With the same anharmonic shifts, HSE06 was about 4% off (mostly too high), PBEsol 6% (mostly too low) and RPBE 3%."], "members": [{"member": "monoclinic HfO₂", "note": "In r²SCAN it lies 85% above the host's phonon bands. The light atom with the largest share is H (98%), which is nearest to Hf at 1.98 Å and Zr at 1.98 Å.", "r²SCAN": 1516.0, "HSE06": 1494.0, "RPBE": 1512.0}, {"member": "polar orthorhombic HfO₂", "note": "In r²SCAN it lies 100% above the host's phonon bands. The light atom with the largest share is H (98%), which is nearest to Hf at 1.95 Å and Zr at 1.99 Å.", "r²SCAN": 1570.0, "HSE06": 1565.0, "PBEsol": 1504.0, "RPBE": 1556.0}], "agreement": {"margin": 10.0, "all methods": {"on_each_member's_sign": {"agree": 2, "disagree": 0}, "on_each_pair's_order": {"agree": 1, "disagree": 0}}, "HSE06 against r²SCAN": {"on_each_member's_sign": {"agree": 2, "disagree": 0}, "on_each_pair's_order": {"agree": 1, "disagree": 0}, "mean_difference": -13.5, "mean_absolute_difference_as_percent_of_the_mean_size": 0.9, "mean_absolute_difference_in_changes_between_members_as_percent_of_their_mean_size": 31.5}, "RPBE against r²SCAN": {"on_each_member's_sign": {"agree": 2, "disagree": 0}, "on_each_pair's_order": {"agree": 1, "disagree": 0}, "mean_difference": -9.0, "mean_absolute_difference_as_percent_of_the_mean_size": 0.6, "mean_absolute_difference_in_changes_between_members_as_percent_of_their_mean_size": 18.5}}}]}